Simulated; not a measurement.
{"property": "segregation of a dopant, solute or vacancy to a planar fault", "host": "Si", "host_structure": "diamond-cubic", "fault": "coherent twin boundary on (1 1 1)", "guest": "interstitial Ar, neutral", "series": ["Interstitials at the coherent twin boundary on (1 1 1) in diamond-cubic Si"], "definition": "A segregation energy is that of the cell with the guest at a site, less that with it at the reference, 9.1 Å from the fault's middle. A negative one means that the fault binds the guest. The record is for this charge alone, which needn't be the stable one.", "method": "r²SCAN in VASP 6.6.1, with plane waves and PAW, in a fixed periodic cell of 288 sites, in which the faults lie 19 Å apart and the guest 13.3 Å from its images. The learned potential PET-MAD, which knows no charge, relaxed 18 starts, in the empty spheres and bonds near the fault and far from it. r²SCAN relaxed every atom from 9 starts, among them the potential's lowest forms, shaken and without symmetry. It took the PAW files Si and Ar, and our own optimiser moved the atoms. Any Bader charges are critic2's, on VASP's grid, and any moments are within the PAW spheres. The plane waves had a cutoff of 350 eV, with Gaussian smearing of 0.01 eV, and energies are taken to zero width. The k-mesh was 2×2×1, shifted off Γ. Each final structure was run with and without spin, unless it had closed shells and a gap of over 0.4 eV, and the lower state kept. HSE06 and PBEsol repeated the main sites as single points on r²SCAN's structures, at 350 and 350 eV. The structures were scaled by 0.999 for PBEsol, which brings the pure host to that functional's own volume. HSE06 began from r²SCAN's spin, at the one k-point (¼, ¼, ¼) and with a coarser grid for the orbitals, and its energies add r²SCAN's change from those to its own mesh and grid. There is no spin–orbit coupling, and no vibration or temperature. Neighbours are listed out to 2.87 Å, or to 1.22 times the nearest one's distance if that is more. The clean fault's and the perfect crystal's values are from smaller cells, with their own meshes and cutoffs.", "known_errors": "No segregation energy has been checked against a measurement. Wider or longer cells moved ten guests' energies by 0.003 eV (3%) on average, and at most by 0.019. A search with about three times the starts, and harder shakes, changed one of 32 cases drawn at random by over 0.01 eV: an interstitial H, by 0.08. None of those guests had a lone pair. Any checks and tests that are quoted were made in another program, our DFT code, on like cells. On 33 cases in semiconductors, the two programs' segregation energies differed on average by 0.005 eV (2%) in r²SCAN and 0.004 (2%) in HSE06, and at most by 0.04 of 1.5 eV.", "segregation_energy_on_the_lowest_site_found_in_the_fault's_own_layers_eV": {"r2SCAN": -1.736, "HSE06": -1.693, "PBEsol": -1.593}, "agreement": "The methods agree on the sign. They span 0.143, or 9% of their mean size.", "sites": [{"height_ang": 0.0, "segregation_energy_eV": {"r2SCAN": -1.736, "HSE06": -1.693, "PBEsol": -1.593}, "r2SCAN": {"neighbours_ang": "6 Si at 2.663, 6 Si at 3.008", "bader_charge_e": -0.2, "gap_on_a_mesh_that_misses_the_band_edges_eV": 1.04}}, {"height_ang": -2.76, "segregation_energy_eV": {"r2SCAN": 0.02}, "r2SCAN": {"neighbours_ang": "4 Si at 2.545, 6 Si at 2.821", "bader_charge_e": -0.2, "gap_on_a_mesh_that_misses_the_band_edges_eV": 1.03}}, {"height_ang": -9.05, "role": "the reference", "stands_at_eV": 0.0, "r2SCAN": {"neighbours_ang": "4 Si at 2.544, 3 Si at 2.817, 3 Si at 2.824", "bader_charge_e": -0.2, "gap_on_a_mesh_that_misses_the_band_edges_eV": 1.03}}, {"height_ang": 9.43, "segregation_energy_eV": {"r2SCAN": 0.032}, "r2SCAN": {"neighbours_ang": "2 Si at 2.558, 1 Si at 2.990, 1 Si at 3.002", "bader_charge_e": -0.1, "moment_muB": 0.0, "gap_on_a_mesh_that_misses_the_band_edges_eV": 0.7}}], "relaxation_volume_at_the_reference_from_the_cell's_pressure_r2SCAN_ang3": 25.0, "clean_fault_r2SCAN": {"energy_mJ_per_m2": 19.0, "expansion_along_the_normal_ang": 0.017, "volume_for_each_site_ang3": 20.14}, "perfect_crystal_r2SCAN": {"space_group": "Fd-3m (227)", "unstrained_cell_to_which_the_indices_refer": {"a_ang": 5.44, "b_ang": 5.44, "c_ang": 5.44, "alpha": 90.0, "beta": 90.0, "gamma": 90.0}, "bulk_modulus_at_fixed_shape_and_sites_GPa": 98, "unstrained_gap_on_its_own_denser_mesh_eV": 0.78}, "structures_r2SCAN": {"about": "The atoms are those nearest the guest, in Å from it, with z along the fault's normal.", "cell_ang": [[11.54, -6.663, 0.0], [0.0, 13.325, 0.0], [0.0, 0.0, 37.723]], "at_a_height_of_0.0_ang": ["Ar 0.000 0.000 0.000", "Si 2.045 -1.180 -1.231", "Si -2.045 -1.180 -1.230", "Si 0.000 2.362 -1.230", "Si -2.045 -1.180 1.233", "Si 0.000 2.361 1.233", "Si 2.045 -1.180 1.233", "Si 1.948 1.126 -1.995", "Si 0.000 -2.250 -1.995", "Si 0.000 -2.249 1.998", "Si -1.949 1.126 -1.995", "Si 1.948 1.126 1.998", "Si -1.949 1.126 1.997"], "at_the_reference": ["Ar 0.000 0.000 0.000", "Si -0.002 -0.001 -2.543", "Si 2.073 -1.198 0.861", "Si -0.002 2.395 0.861", "Si -2.075 -1.198 0.860", "Si 1.992 -1.152 -1.623", "Si -0.002 2.302 -1.623", "Si -1.995 -1.151 -1.623", "Si 1.988 1.148 1.644", "Si -0.001 -2.296 1.644", "Si -1.990 1.148 1.643"]}, "run_times": ["r²SCAN relaxation of the perfect crystal, in VASP (2 atoms): 40 s on 16 vCPUs (AMD EPYC).", "r²SCAN relaxation of a fault, with single points of it and of the perfect crystal, in VASP (24 atoms): 175 s on 32 vCPUs (Intel Xeon).", "a search of a guest's sites and forms on the learned potential PET-MAD (288 atoms): 278 s on 16 vCPUs (AMD EPYC).", "r²SCAN runs of the wide cell without a guest, in VASP, 2 runs (288 atoms): 906 to 2,987 s each on 32 vCPUs (AMD EPYC).", "r²SCAN relaxation and single point of a guest at one site, in VASP, 9 runs (289 atoms): 3,566 to 23,303 s each on 32 vCPUs (AMD EPYC, Intel Xeon).", "HSE06 single points on r²SCAN's structures, in VASP, 2 runs (289 atoms): 4,382 to 6,215 s each on 32 vCPUs (AMD EPYC).", "PBEsol search for the perfect crystal's volume, in VASP (2 atoms): 10 s on 16 vCPUs (Intel Xeon).", "PBEsol single points on r²SCAN's structures, in VASP, 2 runs (289 atoms): 659 to 694 s each on 32 vCPUs (AMD EPYC, Intel Xeon)."]}